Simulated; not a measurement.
{"property": "how strain changes a point defect's energies", "host": "monoclinic ZrO2", "formula": "ZrO2", "defect": "Ge on a site of Zr paired with Nb on a site of Zr", "symbol": "Ge_Zr–Nb_Zr", "method": "Plane-wave PAW DFT, in a supercell of 144 sites with one k-point away from Γ, Gaussian smearing of 0.01 eV and no symmetry, at 0 K and without vibrations, dispersion or spin–orbit coupling. Each charge starts from its own lowest site, structure and spin, which a search of many sites, rebonded shapes and random moves had found in r²SCAN and HSE06, without strain and with an older build. HSE06 relaxed the atoms to 0.005 eV/Å without strain, and to 0.01 at each strain of the series. DD-r²SCAN and r²SCAN each moved the atoms again, without strain. Each method has its own lattice and elastic constants, and its cutoff's middle is 510 eV in HSE06, 570 eV in DD-r²SCAN and 570 eV in r²SCAN. DD-r²SCAN is a dielectric-dependent global hybrid on r²SCAN, whose 20.6% of exact exchange is the inverse of r²SCAN's optical permittivity. Each relaxed cell was searched for lower electronic states, with an open shell's net spin held. A strained one starts from the unstrained structure and magnetic order, so another form may come lower under strain. Dipoles come from the stress less the perfect supercell's, averaged over the defect's own symmetry. Charged formation energies have Kumagai and Oba's correction, with r²SCAN's static permittivity and its slope in the strain. Their dipoles take the band edge's own slope, in place of the program's estimated offset.", "known_error": "Against measurements, and as a share of their mean size, HSE06 missed the volumes of 12 dopants in Si, Ge, GaAs and diamond by 20% on average, the pressure shifts of 16 levels in Si, Ge, GaAs and InP by 19%, and the traceless dipoles of 6 defects in Si and diamond by 26%, with every clear sign right. Most of those levels' shifts are largely the band's own. No other host was checked, and so no oxide or nitride.", "definitions": "Strain and stress are positive in tension. The conventional cell's a lies along x and its b in the plane of x and y, and tensors are listed as xx, yy, zz, yz, xz and xy. The elastic dipole is minus the formation energy's slope in the strain, with the atoms' chemical potentials fixed. The relaxation volume is that energy's slope in the pressure, where 1 Å³ is 6.24 meV/GPa. It's the crystal's change of volume at a fixed number of sites. An atom's listed neighbours are only its nearest, and may leave out bonds that are over about a tenth longer. A charged defect's values depend on where its electrons go, and have the Fermi level tied to the valence band's top unless they name the conduction band. Where a strain splits either edge, dipoles and slopes take its mean, while the series takes the highest valence state and the lowest conduction one. Under biaxial strain the crystal is a film on the named plane with a free face, and under uniaxial stress a bar along the named direction with free sides, both by linear elasticity. The values hold only for the printed form and its copies under the host's symmetry. Any form on an unlike site or along an unlike bond wasn't strained, though it can lie close in energy and have slopes of the other sign.", "notes": ["By the search it can also take the charge -3 and +2, at which it wasn't strained.", "All the methods share a supercell and k-point that needn't have the host's symmetry. Where an unpaired electron has nearly equal orbitals to choose from, that can pick one or turn the dipole."], "host_crystal": {"space_group": "P2_1/c", "a_b_c_Å": {"HSE06": [5.15, 5.197, 5.323], "DD-r²SCAN": [5.135, 5.199, 5.305], "r²SCAN": [5.153, 5.225, 5.33]}, "β_in_HSE06_degrees": 99.6, "volume_per_atom_Å3": {"HSE06": 11.71, "DD-r²SCAN": 11.65, "r²SCAN": 11.8}, "bulk_modulus_GPa": {"HSE06": 203, "DD-r²SCAN": 185, "r²SCAN": 176}, "elastic_constants_in_HSE06_GPa": {"C11": 344, "C12": 177, "C13": 107, "C15": 45, "C22": 393, "C23": 170, "C25": -6, "C33": 293, "C35": 1, "C44": 87, "C46": -10, "C55": 92, "C66": 130}, "band_gap_eV": {"HSE06": 5.3, "DD-r²SCAN": 6.02, "r²SCAN": 4.15}, "gap_under_pressure_meV_per_GPa": {"HSE06": -3.6, "DD-r²SCAN": 1.9, "r²SCAN": 0.8}, "dipole_to_add_per_unit_charge_for_the_conduction_band_in_HSE06_eV": [0.1, 3.7, -3.5, 0.0, -2.1, 0.0]}, "states": [{"charge": 1, "net_spin_μB": 0, "structure_in_HSE06": {"point_group_within_0.1_Å": "1", "in_words": "One Nb has 7 O at 1.91 to 2.33 Å, and lies on a site of Zr, which in the perfect crystal has 7 neighbours at a mean 2.15 Å. One Ge has 5 O at 1.85 to 1.95 Å and 1 O at 2.18 Å, and lies 0.21 Å from a site of Zr, which in the perfect crystal has 7 neighbours at a mean 2.15 Å. The host's other largest moves are O by 0.44 Å and O by 0.40 Å.", "nearest_atoms_Å": ["Nb -0.15 -1.08 1.41", "Ge 0.15 1.07 -1.41", "O -1.38 2.12 -1.57", "O -1.34 0.26 2.09", "O -0.75 -0.33 -0.48", "O 0.93 2.14 -0.02", "O -0.51 0.36 -3.07", "O 1.48 -0.33 0.71", "O 1.67 0.02 -2.02", "O -1.74 -2.19 1.02", "O 0.47 -2.54 2.71", "O 1.32 2.56 -2.51", "O 0.89 -0.09 3.08", "O 0.91 -2.73 0.15"]}, "Bader_charges_and_volumes_in_HSE06": "Nb +2.94 e and 8.9 Å³; Ge +2.55 e and 6.6 Å³; the perfect host's O -1.36 e and 12.7 Å³; the perfect host's Zr +2.73 e and 9.8 Å³", "elastic_dipole_eV": {"HSE06": [-16.1, -16.1, -1.7, -0.6, 1.6, -4.3], "DD-r²SCAN": [-17.2, -18.3, -2.8, -0.5, 1.7, -4.6], "r²SCAN": [-15.3, -16.4, -2.1, -0.4, 1.6, -4.5]}, "relaxation_volume_Å3": {"HSE06": -7.6, "DD-r²SCAN": -8.3, "r²SCAN": -7.7}, "relaxation_volume_with_the_Fermi_level_at_the_conduction_band_Å3": {"HSE06": -8.2, "DD-r²SCAN": -8.0, "r²SCAN": -7.6}, "slopes_of_the_formation_energy": {"meV_per_%_of_biaxial_strain": {"(0 0 1)": {"HSE06": 313, "DD-r²SCAN": 333, "r²SCAN": 301}}, "meV_per_%_of_strain_under_uniaxial_stress": {"[1 0 0]": {"HSE06": 103, "DD-r²SCAN": 100, "r²SCAN": 91}}}}, {"charge": -1, "net_spin_μB": 0, "structure_in_HSE06": {"point_group_within_0.1_Å": "1", "in_words": "One Ge has 3 O at 1.94 to 2.02 Å, and lies 0.29 Å from a site of Zr, which in the perfect crystal has 7 neighbours at a mean 2.15 Å. One Nb has 7 O at 1.91 to 2.30 Å, and lies on a site of Zr, which in the perfect crystal has 7 neighbours at a mean 2.15 Å.", "nearest_atoms_Å": ["Ge 0.36 -1.56 -1.26", "Nb -0.36 1.56 1.26", "O 0.80 2.92 0.58", "O -1.12 0.25 0.05", "O 1.96 -0.48 -1.04", "O 1.30 -3.05 -2.09", "O 1.25 0.44 1.54", "O 0.88 -2.23 0.57", "O -1.86 2.58 2.18", "O 0.36 2.16 3.13", "O -1.47 2.62 -0.38", "O -1.44 -0.02 2.53"]}, "Bader_charges_and_volumes_in_HSE06": "Ge +1.46 e and 13.0 Å³; Nb +2.92 e and 8.9 Å³", "elastic_dipole_eV": {"HSE06": [6.5, 2.2, 4.2, -1.4, -0.1, -1.1], "DD-r²SCAN": [7.7, 1.8, 6.5, -1.3, -0.2, -1.2], "r²SCAN": [7.1, 1.6, 5.8, -1.3, -0.2, -1.0]}, "relaxation_volume_Å3": {"HSE06": 3.9, "DD-r²SCAN": 6.1, "r²SCAN": 5.8}, "relaxation_volume_with_the_Fermi_level_at_the_conduction_band_Å3": {"HSE06": 4.4, "DD-r²SCAN": 5.8, "r²SCAN": 5.7}, "slopes_of_the_formation_energy": {"meV_per_%_of_biaxial_strain": {"(0 0 1)": {"HSE06": -48, "DD-r²SCAN": -29, "r²SCAN": -30}}, "meV_per_%_of_strain_under_uniaxial_stress": {"[1 0 0]": {"HSE06": -51, "DD-r²SCAN": -68, "r²SCAN": -63}}}}, {"charge": -2, "net_spin_μB": 1, "structure_in_HSE06": {"point_group_within_0.04_Å": "1", "in_words": "One Nb has 7 O at 2.00 to 2.27 Å, and lies on a site of Zr, which in the perfect crystal has 7 neighbours at a mean 2.15 Å. One Ge has 3 O at 1.95 to 2.02 Å, and lies 0.32 Å from a site of Zr, which in the perfect crystal has 7 neighbours at a mean 2.15 Å. The largest moments, in μB, are 0.75 on Nb.", "nearest_atoms_Å": ["Nb -1.10 0.26 -1.05", "Ge 1.10 -0.26 1.04", "O 0.17 -1.75 1.89", "O -0.55 0.79 0.80", "O 0.12 1.69 -1.77", "O 0.56 -0.92 -0.78", "O -1.72 -1.23 -2.46", "O -2.73 1.35 -0.09", "O -2.18 1.27 -2.68", "O -2.20 -1.33 0.15"]}, "Bader_charges_and_volumes_in_HSE06": "Nb +2.54 e and 10.3 Å³; Ge +1.46 e and 13.0 Å³", "elastic_dipole_eV": {"HSE06": [14.7, 4.8, 3.6, -0.3, -0.6, -0.4], "DD-r²SCAN": [17.0, 4.6, 7.4, -0.3, -1.0, -0.3], "r²SCAN": [15.4, 3.8, 6.2, -0.4, -0.9, -0.4]}, "relaxation_volume_Å3": {"HSE06": 6.6, "DD-r²SCAN": 10.2, "r²SCAN": 9.4}, "relaxation_volume_with_the_Fermi_level_at_the_conduction_band_Å3": {"HSE06": 7.7, "DD-r²SCAN": 9.6, "r²SCAN": 9.2}, "slopes_of_the_formation_energy": {"meV_per_%_of_biaxial_strain": {"(0 0 1)": {"HSE06": -163, "DD-r²SCAN": -145, "r²SCAN": -132}}, "meV_per_%_of_strain_under_uniaxial_stress": {"[1 0 0]": {"HSE06": -126, "DD-r²SCAN": -153, "r²SCAN": -140}}}}], "levels": [{"transition": "(+1/-1)", "notes": ["These charges' lowest forms are different centres, on unlike sites, along unlike axes or with their parts exchanged. So this level and its shifts hold only if the defect can move from one to the other."], "above_the_valence_band_eV": {"HSE06": 3.68, "DD-r²SCAN": 4.17, "r²SCAN": 2.91}, "growth_of_its_distance_from_the_valence_band_meV_per_GPa": {"HSE06": 36, "DD-r²SCAN": 45, "r²SCAN": 42}, "growth_of_its_distance_from_the_conduction_band_meV_per_GPa": {"HSE06": -39, "DD-r²SCAN": -43, "r²SCAN": -41}}, {"transition": "(-1/-2)", "notes": ["These charges' lowest forms are different centres, on unlike sites, along unlike axes or with their parts exchanged. So this level and its shifts hold only if the defect can move from one to the other."], "above_the_valence_band_eV": {"HSE06": 4.2, "DD-r²SCAN": 4.55, "r²SCAN": 3.57}, "growth_of_its_distance_from_the_valence_band_meV_per_GPa": {"HSE06": 17, "DD-r²SCAN": 26, "r²SCAN": 23}, "growth_of_its_distance_from_the_conduction_band_meV_per_GPa": {"HSE06": -21, "DD-r²SCAN": -24, "r²SCAN": -22}}], "agreement_of_the_methods": "Each of the defect's volumes and slopes has 3 methods. Of the 16 that aren't close to zero, they agree on every sign, and their range is a median 19% of the largest size. They agree on the order of the charges' volumes.", "series_in_HSE06": {"hydrostatic_pressure": {"volume_change_%": [-1.5, 0.0, 1.5], "pressure_GPa": [2.91, 0.0, -3.05], "band_gap_eV": [5.294, 5.296, 5.311], "charge_+1": {"change_in_formation_energy_meV": [-152, 0, 127], "the_same_at_the_conduction_band_meV": [-154, 0, 142], "mean_distance_from_Nb_to_its_5_nearest_O_Å": [1.995, 1.996, 1.997], "mean_distance_from_Ge_to_its_5_nearest_O_Å": [1.913, 1.91, 1.901]}, "charge_-1": {"change_in_formation_energy_meV": [84, 0, -70], "mean_distance_from_Ge_to_its_3_nearest_O_Å": [1.973, 1.971, 1.972], "mean_distance_from_Nb_to_its_5_nearest_O_Å": [1.991, 1.992, 1.993]}, "charge_-2": {"change_in_formation_energy_meV": [146, 0, -112], "mean_distance_from_Nb_to_its_6_nearest_O_Å": [2.094, 2.1, 2.107], "mean_distance_from_Ge_to_its_3_nearest_O_Å": [1.981, 1.978, 1.978]}, "(+1/-1)_between_different_centres_above_the_valence_band_eV": [3.799, 3.681, 3.582], "(-1/-2)_between_different_centres_above_the_valence_band_eV": [4.26, 4.199, 4.157]}, "biaxial_strain_on_(0 0 1)": {"strain_%": [-2.0, -1.0, 0.0, 1.0, 2.0], "stress_GPa": [-8.19, -4.09, 0.0, 3.97, 7.74], "volume_change_per_unit_strain": 1.05, "band_gap_eV": [5.553, 5.396, 5.296, 5.226, 5.17], "rise_of_the_valence_top_beyond_its_mean_slope_meV": [-42, -12, 0, -10, -36], "charge_+1": {"change_in_formation_energy_meV": [-730, -342, 0, 279, 482], "the_same_at_the_conduction_band_meV": [-473, -242, 0, 209, 355], "mean_distance_from_Nb_to_its_5_nearest_O_Å": [1.984, 1.991, 1.996, 2.0, 2.003], "mean_distance_from_Ge_to_its_5_nearest_O_Å": [1.898, 1.906, 1.91, 1.906, 1.901]}, "charge_-1": {"change_in_formation_energy_meV": [64, 40, 0, -54, -126], "mean_distance_from_Ge_to_its_3_nearest_O_Å": [1.955, 1.964, 1.971, 1.976, 1.98], "mean_distance_from_Nb_to_its_5_nearest_O_Å": [1.979, 1.986, 1.992, 1.997, 2.0]}, "charge_-2": {"change_in_formation_energy_meV": [329, 166, 0, -159, -321], "mean_distance_from_Nb_to_its_6_nearest_O_Å": [2.091, 2.095, 2.1, 2.106, 2.112], "mean_distance_from_Ge_to_its_3_nearest_O_Å": [1.971, 1.974, 1.978, 1.981, 1.984]}, "(+1/-1)_between_different_centres_above_the_valence_band_eV": [4.077, 3.872, 3.681, 3.514, 3.377], "(-1/-2)_between_different_centres_above_the_valence_band_eV": [4.464, 4.324, 4.199, 4.094, 4.004]}, "uniaxial_stress_along_[1 0 0]": {"strain_%": [-1.0, 0.0, 1.0], "stress_GPa": [-2.3, 0.0, 2.43], "volume_change_per_unit_strain": 0.47, "band_gap_eV": [5.296, 5.296, 5.285], "charge_+1": {"change_in_formation_energy_meV": [-100, 0, 102], "the_same_at_the_conduction_band_meV": [-100, 0, 91], "mean_distance_from_Nb_to_its_5_nearest_O_Å": [1.996, 1.996, 1.997], "mean_distance_from_Ge_to_its_5_nearest_O_Å": [1.91, 1.91, 1.911]}, "charge_-1": {"change_in_formation_energy_meV": [50, 0, -53], "mean_distance_from_Ge_to_its_3_nearest_O_Å": [1.974, 1.971, 1.968], "mean_distance_from_Nb_to_its_5_nearest_O_Å": [1.99, 1.992, 1.994]}, "charge_-2": {"change_in_formation_energy_meV": [126, 0, -126], "mean_distance_from_Nb_to_its_6_nearest_O_Å": [2.099, 2.1, 2.102], "mean_distance_from_Ge_to_its_3_nearest_O_Å": [1.983, 1.978, 1.974]}, "(+1/-1)_between_different_centres_above_the_valence_band_eV": [3.756, 3.681, 3.604], "(-1/-2)_between_different_centres_above_the_valence_band_eV": [4.275, 4.199, 4.125]}}, "run_times": ["HSE06 relaxation and search for lower states of the perfect supercell, in the DFT code (144 atoms): 37 s on one H200.", "HSE06 relaxation and search for lower states, in the DFT code, 3 runs (144 atoms): 35 to 48 s each on one H100.", "HSE06 relaxations and searches for lower states under strain of the perfect supercell, in the DFT code, 2 runs (144 atoms): 54 to 107 s each on one H100.", "HSE06 relaxations and searches for lower states under strain of the perfect supercell, in the DFT code (144 atoms): 51 s on one H200.", "HSE06 relaxations and searches for lower states under strain, in the DFT code, 3 runs (144 atoms): 224 to 284 s each on one H100.", "DD-r²SCAN relaxation and search for lower states of the perfect supercell, in the DFT code (144 atoms): 49 s on one H200.", "DD-r²SCAN relaxation and search for lower states, in the DFT code, 3 runs (144 atoms): 45 to 56 s each on one H100.", "r²SCAN relaxation and search for lower states of the perfect supercell, in the DFT code (144 atoms): 147 s on 8 vCPUs (AMD EPYC).", "r²SCAN relaxation and search for lower states, in the DFT code, 3 runs (144 atoms): 317 to 472 s each on 8 vCPUs (AMD EPYC 9755)."]}